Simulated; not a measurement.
{"film": "amorphous In–Ga–Zn oxide (In:Ga:Zn = 4:1:1)", "defect": "two H in an oxygen vacancy", "series": "Pairs of H in oxygen vacancies in amorphous In–Ga–Zn oxide (In:Ga:Zn = 4:1:1), from site to site", "method": "Plane-wave PAW DFT in our DFT code, at the one k-point (¼, ¼, ¼) and at the film's own fixed lattice. r²SCAN found the structures, with the middle of a smooth cutoff at 330 eV in the searches and then at 540 eV. HSE06, DD-PBE0 and HISS are single points at those structures, at 510 eV. DD-PBE0 has 1/ε∞ = 0.257 of exact exchange, by the film's calculated ε∞, and HISS is a double range-separated hybrid. An even number of electrons was relaxed without spin, and then tested for a lower magnetic state in r²SCAN, but in the hybrids only at saddles with a narrow gap. \"HSE06, relaxed\" is no single point, but has each structure converged again in HSE06. At each charge DFT relaxed starting structures about the site, and for a full shell that stayed there a learned potential proposed more. The lowest form at the site was taken, which needn't be the lowest in the cell. Where hops were searched, it then settled, step by step, into any lower minimum that it reaches with its electrons kept, either over less than 0.2 eV or, if that minimum is no hop away, by a way no higher than its lowest hop. Values are for the settled form unless they say otherwise. At charge 0 only forms with both H on metals were searched, and others may lie lower. At +2, which was searched less widely, the pair is H₂, or one H on metal with a hydroxyl near it. A hop moves an O or H by over 1.5 Å to another site, or changes what an H is bonded to. It keeps any trapped electrons at every minimum and saddle on its way, and in r²SCAN has a barrier back of at least 0.15 eV. Its barrier is r²SCAN's highest saddle over the start, with no zero-point energy or correction for images. Where it has several, those within 0.1 eV of that one were tested too, and some lower ones, as where its prefactor is large. Its rate adds the waiting time over any of them that lengthens the wait by a quarter or more in some method. An untested one may still be the slowest. A rate is along that one way, and counts no time in any minimum but the start. A hop's end may fall further. A single hop may be undone, so these aren't the activation energies of diffusion. Climbing-image nudged elastic bands (NEBs) ran towards the likeliest neighbouring minima. A saddle was sought at each hump, and any that converged was relaxed down both sides, until saddles, or NEBs with no hump, joined the two ends, or a few rounds had run. The lowest hops found are given, with each sort of end in turn. Rates are from harmonic transition-state theory with quantum modes and no thermal expansion, times Skodje and Truhlar's tunnelling factor for a parabolic barrier. A prefactor is one saddle's rate divided by exp(−barrier/kT), so it includes the zero-point energy, which the barrier leaves out. Every method's rate has r²SCAN's prefactor, in which any other mode within 15 cm⁻¹ of zero counts as 15. The modes are the whole cell's, at the lower cutoff. Structures and charges are r²SCAN's. In, Ga and Zn count as bonded to O within 2.65, 2.35 and 2.5 Å, and to H within 2.45, 2.2 and 2.25. A bond to O is broken or made if it passes that by 0.15 Å on both sides. Coordinates are in Å from the O, the vacant site, the H or the middle of two H.", "film's_making": "The film is modelled by 7 cubic, periodic and stoichiometric cells of 174 atoms, with no surface and no hydrogen of their own. A learned potential cooled each from a melt, at 10 K/ps from 1,900 to 700 K, at no pressure. 1 more of this film's cells was dropped for beginning to crystallise. r²SCAN relaxed the cells to zero pressure, though a cube keeps a shear stress of about 1 GPa, and aged them: it put a vacancy (neutral, and +2) or a proton at each O, or a hydride beside each metal atom, relaxed, undid that and relaxed again, and kept any form that was over 0.04 eV lower with no O–O or metal–metal bond. A wider search can still find lower ones. A sputtered or ALD film isn't made so, and its structure may differ.", "known_errors": "At 34 sites r²SCAN's search was repeated with twice the effort and another seed. Of their 50 lowest barriers, 37 stayed within 0.05 eV. The rest moved by a median of 24%, and three several-fold, mostly as the defect began in another form. At the full cutoff and with opposite finite differences, 12 hops' r²SCAN prefactors moved by 0.08 of a decade (root mean square; 20%), but the harmonic approximation itself wasn't tested. Converged again in cells eight times as large, in r²SCAN at the lower cutoff, 61 barriers moved by 0.10 eV (root mean square; 12% of their mean), and most where the defect rearranges the film widely. Nine more had saddles whose filled level lay over r²SCAN's conduction edge or within 0.3 eV of it, and at least four of those ionised. Even with their electrons kept at the defect, the nine fell by 25% on average (17% in HSE06 at those structures), and two by over 75%. At the same structures, 31 r²SCAN barriers differed in VASP by 0.05 eV (root mean square; 6%). Against the RPA at the same structures, 36 barriers of defects with H were on average 12% lower in r²SCAN, and 7 to 8% in HSE06 and DD-PBE0, while HISS's scattered by 12%. For 24 of bare vacancies, the root mean square difference was 5% in HSE06 and DD-PBE0, 10% in r²SCAN and 14% in HISS.", "lab_check": "We found no measured barrier or rate that is known to be this defect's, so these values are unchecked. Models of films' anneals and transistors' drift that were built on like calculations have missed their tests against measurements.", "cell": {"atoms": "In48 Ga12 Zn12 O102", "side_Å": 13.17, "film's_density_g/cm³": 6.37}, "site": "cell 5, site 103 (In3), an O that was chosen at random, apart from its cell's others", "charges": [{"charge": "0", "start": {"vacant_O_site_in_the_perfect_film": {"its_metals_(and_how_many_O_each_has)": "In at 2.11 Å (5 O), In at 2.11 Å (5 O), In at 2.11 Å (6 O)", "Bader_charge_e": -1.3, "electron's_potential_energy_over_the_mean_at_O_eV": 0.08}, "hydrogen_is": "two H on metals", "hydrogen": [{"nearest_O_Å": 2.662, "its_metals": "In at 1.78 Å (5 O), In at 2.10 Å (4 O)", "other_H_Å": 2.163, "Bader_charge_e": -0.47}, {"nearest_O_Å": 2.321, "its_metals": "In at 1.78 Å (4 O), In at 1.93 Å (4 O)", "other_H_Å": 2.163, "Bader_charge_e": -0.46}]}, "search": "31 relaxations at neighbouring places, 18 NEBs and 27 saddles", "ionising": "It can give electrons to the conduction band, as it becomes H₂. In r²SCAN the lowest such way found has its top 1.05 eV over the start. That is only an upper bound, and has no rate, since the band lies well over its true edge at this k-point.", "hops": [{"hop": "H moves among the metals", "saddles_on_the_way": 2, "H_moves_Å": [4.38, 1.69], "film's_change": {"furthest_move": "O by 0.51 Å", "move_over_0.5_Å": "1 O", "bonds_made": "1 In–O"}, "saddle": {"its_unstable_mode_moves_most": "H", "hydrogen": [{"nearest_O_Å": 2.248, "its_metals": "In at 1.74 Å (5 O), In at 2.21 Å (4 O), In at 2.25 Å (5 O)", "other_H_Å": 2.295, "Bader_charge_e": -0.41}, {"nearest_O_Å": 2.516, "its_metals": "In at 1.93 Å (4 O), In at 1.97 Å (4 O)", "other_H_Å": 2.295, "Bader_charge_e": -0.51}], "atoms_within_3.5_Å_of_the_moving_H_xyz": "H 0.00 0.00 0.00; In 0.11 -0.13 1.73; In 1.84 -0.62 -1.04; O -1.65 1.29 0.80; In -1.05 1.58 -1.22; H 2.07 0.99 0.08; O 0.44 0.32 -2.25; O 1.17 -1.99 0.47; Zn -0.24 -3.15 -0.54; O -1.57 -2.30 -1.75; O -1.44 -1.11 2.75; O 0.58 2.89 -1.49; O -2.35 0.38 -2.35; O -0.18 1.57 3.04", "imaginary_wavenumber_cm⁻¹": 195}, "end": {"hydrogen_is": "two H on metals", "hydrogen": [{"nearest_O_Å": 2.308, "its_metals": "Zn at 1.77 Å (3 O), In at 1.96 Å (4 O), In at 2.02 Å (5 O)", "other_H_Å": 4.057, "Bader_charge_e": -0.48}, {"nearest_O_Å": 2.713, "its_metals": "In at 1.97 Å (5 O), In at 1.98 Å (4 O)", "other_H_Å": 4.057, "Bader_charge_e": -0.5}]}, "end_over_the_start_eV": {"r²SCAN": 0.26, "HSE06": 0.36, "DD-PBE0": 0.36, "HISS": 0.46, "HSE06, relaxed": 0.35}, "barrier_eV": {"r²SCAN": 0.65, "HSE06": 0.69, "DD-PBE0": 0.7, "HISS": 0.8, "HSE06, relaxed": 0.69}, "barrier's_range_across_methods": {"eV": 0.16, "percent_of_their_mean": 22}, "zero-point_change_eV": -0.03, "rates": {"100 °C": {"prefactor_THz": 6.3, "log10_of_the_rate_per_second": {"r²SCAN": 4.0, "HSE06": 3.4, "DD-PBE0": 3.4, "HISS": 1.9, "HSE06, relaxed": 3.4}, "range_in_decades": 2.1, "H's_rate_over_D's": 1.4}, "250 °C": {"prefactor_THz": 5.5, "log10_of_the_rate_per_second": {"r²SCAN": 6.5, "HSE06": 6.1, "DD-PBE0": 6.0, "HISS": 5.0, "HSE06, relaxed": 6.1}, "range_in_decades": 1.5, "H's_rate_over_D's": 1.3}, "400 °C": {"prefactor_THz": 5.1, "log10_of_the_rate_per_second": {"r²SCAN": 7.9, "HSE06": 7.5, "DD-PBE0": 7.5, "HISS": 6.7, "HSE06, relaxed": 7.5}, "range_in_decades": 1.2, "H's_rate_over_D's": 1.3}}}, {"hop": "H moves among the metals", "saddles_on_the_way": 1, "H_moves_Å": [3.94, 1.69], "film's_change": {"furthest_move": "O by 1.07 Å", "move_over_0.5_Å": "1 O and 1 In", "bonds_broken": "2 In–O", "bonds_made": "3 In–O"}, "saddle": {"its_unstable_mode_moves_most": "H", "hydrogen": [{"nearest_O_Å": 2.462, "its_metals": "In at 1.78 Å (4 O)", "other_H_Å": 2.101, "Bader_charge_e": -0.4}, {"nearest_O_Å": 2.517, "its_metals": "In at 1.90 Å (4 O), In at 1.91 Å (5 O)", "other_H_Å": 2.101, "Bader_charge_e": -0.47}], "atoms_within_3.5_Å_of_the_moving_H_xyz": "H 0.00 0.00 0.00; In 0.59 0.82 -1.46; H -0.28 -1.66 -1.26; O -1.92 -0.59 1.42; O -1.00 2.18 -0.69; O 2.47 0.44 -0.26; In -1.50 -2.26 0.08; In -2.50 1.05 0.21; Zn 1.97 1.54 1.20; O 1.07 1.06 2.87; O -1.01 0.66 -3.02; In -0.92 0.61 3.12; In 2.90 -1.58 -0.56; O -3.11 -1.19 -0.99; O -1.78 2.18 2.05", "imaginary_wavenumber_cm⁻¹": 78}, "end": {"hydrogen_is": "two H on metals", "hydrogen": [{"nearest_O_Å": 2.485, "its_metals": "In at 1.75 Å (4 O), Zn at 1.91 Å (4 O)", "other_H_Å": 4.165, "Bader_charge_e": -0.35}, {"nearest_O_Å": 2.678, "its_metals": "In at 1.90 Å (5 O), In at 2.16 Å (4 O)", "other_H_Å": 4.165, "Bader_charge_e": -0.48}]}, "end_over_the_start_eV": {"r²SCAN": 0.11, "HSE06": 0.2, "DD-PBE0": 0.2, "HISS": 0.2, "HSE06, relaxed": 0.19}, "barrier_eV": {"r²SCAN": 0.83, "HSE06": 0.92, "DD-PBE0": 0.92, "HISS": 1.05, "HSE06, relaxed": 0.93}, "barrier's_range_across_methods": {"eV": 0.22, "percent_of_their_mean": 23}, "zero-point_change_eV": -0.05, "rates": {"100 °C": {"prefactor_THz": 61.0, "log10_of_the_rate_per_second": {"r²SCAN": 2.6, "HSE06": 1.4, "DD-PBE0": 1.3, "HISS": -0.4, "HSE06, relaxed": 1.3}, "range_in_decades": 2.9, "H's_rate_over_D's": 1.3}, "250 °C": {"prefactor_THz": 46.0, "log10_of_the_rate_per_second": {"r²SCAN": 5.7, "HSE06": 4.8, "DD-PBE0": 4.8, "HISS": 3.6, "HSE06, relaxed": 4.7}, "range_in_decades": 2.1, "H's_rate_over_D's": 1.2}, "400 °C": {"prefactor_THz": 40.0, "log10_of_the_rate_per_second": {"r²SCAN": 7.4, "HSE06": 6.7, "DD-PBE0": 6.7, "HISS": 5.7, "HSE06, relaxed": 6.7}, "range_in_decades": 1.6, "H's_rate_over_D's": 1.1}}}, {"hop": "from two H on metals to one H on metal and a hydroxyl", "saddles_on_the_way": 1, "H_moves_Å": [0.1, 1.99], "film's_change": {"furthest_move": "O by 0.57 Å", "move_over_0.5_Å": "1 O", "bonds_broken": "1 In–O"}, "saddle": {"its_unstable_mode_moves_most": "H", "hydrogen": [{"nearest_O_Å": 2.654, "its_metals": "In at 1.86 Å (5 O), In at 1.96 Å (4 O)", "other_H_Å": 3.018, "Bader_charge_e": -0.5}, {"nearest_O_Å": 1.336, "next_O_Å": 2.67, "between_those_O_Å": 3.12, "nearest_O's_metals": "Zn at 1.97 Å (4 O), In at 2.12 Å (5 O), In at 2.15 Å (5 O)", "its_metals": "In at 1.82 Å (3 O), Zn at 2.10 Å (4 O), In at 2.26 Å (5 O)", "other_H_Å": 3.018, "Bader_charge_e": -0.01}], "atoms_within_3.5_Å_of_the_moving_H_xyz": "H 0.00 0.00 0.00; O 1.31 -0.21 -0.16; In -1.70 -0.51 -0.41; Zn 0.88 1.10 -1.56; In 1.25 0.77 1.72; In 1.15 -2.28 -0.72; O -0.83 -2.11 -1.42; O 0.47 -1.00 2.69; H -2.35 1.23 1.44; O -0.14 2.86 -1.07; O -0.47 0.81 -2.93; In -1.38 2.75 0.66; O 0.07 2.45 2.11; O -2.61 -1.70 1.19; O 2.60 2.16 0.70", "imaginary_wavenumber_cm⁻¹": 1071}, "end": {"hydrogen_is": "one H on metal and a hydroxyl", "hydrogen": [{"nearest_O_Å": 2.639, "its_metals": "In at 1.84 Å (5 O), In at 1.94 Å (4 O)", "other_H_Å": 3.471, "Bader_charge_e": -0.49}, {"nearest_O_Å": 1.007, "next_O_Å": 2.58, "between_those_O_Å": 3.09, "nearest_O's_metals": "Zn at 2.04 Å (4 O), In at 2.20 Å (5 O), In at 2.23 Å (5 O)", "other_H_Å": 3.471, "Bader_charge_e": 0.4}], "trapped_electrons": {"of_the_highest_filled_level": "In with 3 O has 20% (and gains 0.83 e)"}}, "end_over_the_start_eV": {"r²SCAN": 0.77, "HSE06": 0.75, "DD-PBE0": 0.77, "HISS": 1.0, "HSE06, relaxed": 0.72}, "barrier_eV": {"r²SCAN": 1.02, "HSE06": 1.07, "DD-PBE0": 1.09, "HISS": 1.28, "HSE06, relaxed": 1.06}, "barrier's_range_across_methods": {"eV": 0.26, "percent_of_their_mean": 23}, "zero-point_change_eV": -0.07, "rates": {"100 °C": {"prefactor_THz": 140.0, "log10_of_the_rate_per_second": {"HSE06": -0.3, "DD-PBE0": -0.6, "HISS": -3.2, "HSE06, relaxed": -0.2}, "range_in_decades": 3.0, "H's_rate_over_D's": 3.2}, "250 °C": {"prefactor_THz": 57.0, "log10_of_the_rate_per_second": {"HSE06": 3.5, "DD-PBE0": 3.3, "HISS": 1.4, "HSE06, relaxed": 3.5}, "range_in_decades": 2.1, "H's_rate_over_D's": 2.2}, "400 °C": {"prefactor_THz": 38.0, "log10_of_the_rate_per_second": {"HSE06": 5.6, "DD-PBE0": 5.4, "HISS": 4.0, "HSE06, relaxed": 5.6}, "range_in_decades": 1.6, "H's_rate_over_D's": 1.8}}, "notes": ["At the saddle, in r²SCAN, the highest filled level lies over the conduction edge or within 0.3 eV of it, so in a larger cell the band may take its electrons.", "At the end, in r²SCAN, the highest filled level lies over the conduction edge or within 0.3 eV of it, so in a larger cell the band may take its electrons."]}]}], "note_on_the_runs": "A run of rough relaxations has up to four, with the time of all and the steps of the longest.", "run_times": ["rough r²SCAN relaxations of a search, in our DFT code, 8 runs (175 atoms): 283 to 685 s each on 8 vCPUs (AMD EPYC).", "rough r²SCAN bands, with their saddles and descents, in our DFT code, 18 runs (175 atoms): 213 to 2,713 s each on 8 vCPUs (AMD EPYC).", "r²SCAN saddle search and single point, in our DFT code, 4 runs (175 atoms): 336 to 651 s each on 8 vCPUs (AMD EPYC).", "single points in HSE06, DD-PBE0, HISS, with the search for lower states, in our DFT code, 6 runs (175 atoms): 38 to 131 s each on one H200.", "HSE06 saddle search and single point, in our DFT code, 3 runs (175 atoms): 29 to 32 s each on one H200.", "r²SCAN relaxation and single point, in our DFT code, 3 runs (175 atoms): 272 to 309 s each on 8 vCPUs (AMD EPYC).", "HSE06 relaxation and single point, in our DFT code, 3 runs (175 atoms): 23 to 25 s each on one H200.", "the whole cell's rough r²SCAN force constants, by finite differences, in our DFT code, 4 runs (175 atoms): 188 to 211 s each on one H200."]}